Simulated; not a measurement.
{"formula": "InHf3F15", "space_group": "R-3c", "property": "lattice thermal conductivity", "of": {"temperature_K": 300}, "method": {"name": "the phonons' Boltzmann equation with three-phonon, four-phonon and isotope scattering, and wave-like tunnelling between branches, on forces from r²SCAN", "program": "The DFT code, phono3py 4.13 and FourPhonon 1.3, with our own scripts for the force constants", "known_error": "In our test of r²SCAN near 300 K on 44 crystals that are bonded in three dimensions, it lay typically 13% above single crystals' measured values and 50% above polycrystals', and one in ten was off by a factor of 2."}, "notes": ["The crystal is taken as perfectly ordered, and any mixing of its elements on one kind of site, as in a solid solution, would usually lower the conductivity, and greatly if their masses differ widely.", "The conductivity is a mean over directions, for the perfect lattice as it is at 0 K, whether or not that survives to this temperature.", "The force constants were fitted to the forces in 38 randomly displaced supercells, with Born charges found by perturbation theory with r²SCAN.", "The strongest bonds set the cubic forces' share, which says little of a loosely held atom.", "The carriers' medians are weighted by the heat that each mode carries, and that of the free path needn't be the product of the other two. These medians follow whichever modes still carry the heat, so more scattering can raise them.", "Branches are counted from the lowest at each wavevector.", "The phonons' mesh has 135 wavevectors, and a listed mode's share of the heat is that of all its equivalent wavevectors together. The modes nearest Γ also stand for the longer waves that the mesh misses, so their shares, and those of the lowest frequencies, depend on the mesh. The four-phonon rates are sampled at random, so the lifetime and share of a mode that is scattered mostly that way can be far off.", "Tunnelling between branches is in the conductivity, and is left out of the shares of the heat and of the medians.", "An element's sites are numbered in the order in which the structure lists them.", "Wavevectors q are in the reciprocal axes of the conventional cell. After ≡ comes the shortest equivalent one.", "The values leave out spin–orbit coupling.", "The remaining notes are on the crystal's structure and ground state.", "The gap of a halide in r²SCAN is typically 25 to 35% too narrow, by our tests."], "structure": {"cell": {"a": 12.065, "c": 11.078}, "sites": [["In", "6a", 0, 0, 0.25], ["Hf", "18e", 0.4302, 0, 0.25], ["F", "18e", 0.7125, 0, 0.25], ["F", "36f", 0.0505, 0.4746, 0.6239], ["F", "36f", 0.0764, 0.1594, 0.1382]], "relaxed_in": "r²SCAN", "starting_structure": "a guess, made by putting other elements into another crystal's structure, and relaxing or resizing it with learned potentials"}, "values": {"conductivity_W_per_m_K": 2.9, "conductivity_by_axis_W_per_m_K": {"a": 2.6, "b": 2.6, "c": 3.5}, "isotopically_pure_conductivity_W_per_m_K": 2.9, "conductivity_in_100_nm_grains_W_per_m_K": 2.5, "conductivity_by_axis_within_one_100_nm_grain_W_per_m_K": {"a": 2.3, "b": 2.3, "c": 2.9}, "frequency_below_which_heat_is_carried_in_100_nm_grains_cm-1": {"50%": 75, "90%": 187}, "percent_of_heat_by_the_lowest_three_branches_in_100_nm_grains": 39, "lattice_thermal_diffusivity_mm2_per_s": 1.0, "isochoric_heat_capacity_MJ_per_m3_K": 2.81, "heat_carriers": {"median_free_path_nm": 8.4, "median_speed_km_per_s": 2.5, "median_lifetime_ps": 3.1, "percent_of_heat_capacity_that_carries_half_the_heat": 1.2}, "frequency_below_which_heat_is_carried_cm-1": {"50%": 62, "90%": 174}, "percent_of_heat_by_frequency_cm-1": {"0 to 25": 7, "25 to 50": 31, "50 to 75": 18, "75 to 100": 16, "100 to 125": 10, "125 to 150": 4, "150 to 175": 4, "175 to 200": 3, "200 to 225": 2, "225 to 250": 1, "over 250": 4}, "percent_of_heat_by_branch": {"1": 20, "2": 22, "3": 5, "4": 9, "5": 4, "6": 4, "7 to 114": 37}, "modes_that_carry_the_most_heat": [{"branch": 2, "at": "q = (1/3, 0, 0)", "equivalent_wavevectors": 6, "frequency_cm-1": 34, "speed_km_per_s": 4.1, "lifetime_ps": 13, "percent_of_heat": 8.4}, {"branch": 1, "at": "q = (1/3, 0, 0)", "equivalent_wavevectors": 6, "frequency_cm-1": 29, "speed_km_per_s": 3.2, "lifetime_ps": 10, "percent_of_heat": 4.2}, {"branch": 1, "at": "q = (0, 1/3, 1/5)", "equivalent_wavevectors": 6, "frequency_cm-1": 38, "speed_km_per_s": 4.2, "lifetime_ps": 7.7, "percent_of_heat": 4.2}, {"branch": 4, "at": "q = (1/3, 0, 0)", "equivalent_wavevectors": 6, "frequency_cm-1": 51, "speed_km_per_s": 4.4, "lifetime_ps": 5.4, "percent_of_heat": 4.1}, {"branch": 2, "at": "q = (0, 0, 1/5)", "equivalent_wavevectors": 2, "frequency_cm-1": 22, "speed_km_per_s": 3.6, "lifetime_ps": 43, "percent_of_heat": 3.7}, {"branch": 1, "at": "q = (0, 0, 1/5)", "equivalent_wavevectors": 2, "frequency_cm-1": 22, "speed_km_per_s": 3.6, "lifetime_ps": 43, "percent_of_heat": 3.7}, {"branch": 4, "at": "q = (0, 1/3, 1/5)", "equivalent_wavevectors": 6, "frequency_cm-1": 56, "speed_km_per_s": 4.4, "lifetime_ps": 4.1, "percent_of_heat": 2.5}, {"branch": 2, "at": "q = (1/3, 0, 1/5)", "equivalent_wavevectors": 6, "frequency_cm-1": 29, "speed_km_per_s": 2.3, "lifetime_ps": 14, "percent_of_heat": 2.3}], "heat_capacity_weighted_anharmonic_linewidth_percent_of_frequency": 3.4, "cubic_forces_at_classical_thermal_displacements_percent_of_harmonic": 16, "four_phonon_percent_of_heat_carrying_phonons_scattering": 16, "tunnelling_percent_of_conductivity": 26}, "ground_state": {"method": "r²SCAN", "program": "dft", "energy_above_hull_meV_per_atom": 0, "magnetic_order": "none"}, "notes_on_the_results": {"notes": ["The conductivity would be 20% higher without four-phonon scattering, and unchanged in the relaxation-time approximation.", "Our own correction for the longest sound waves, which phono3py's mesh samples poorly, gives 10% of the conductivity.", "The grains' walls are taken to scatter every phonon. The conductivity in grains includes 0.74 W/(m K) of tunnelling, which was calculated again with the walls' scattering added to the modes' widths. The values by axis within one grain include tunnelling.", "Tunnelling isn't calculated again for the mean values without four-phonon scattering and with one isotope of each element, but is held at 0.77 W/(m K).", "By the fitted force constants, the lowest optical mode at Γ is 57 cm⁻¹, with 42% of its kinetic energy on Hf, 31% on In and 27% on F (15% on F3 and 10% on F2); and the lowest mode of the waves that double the cell, at q = (0, 1/2, 1) ≡ (1/2, 1/2, 0), is 21 cm⁻¹, with 57% of its kinetic energy on F (25% on F3 and 22% on F2), 32% on Hf and 11% on In. Under 40 cm⁻¹ the fit can be off by tens of cm⁻¹, and can hide a weak instability. A mode can be low because its atoms are heavy, so these shares needn't show which atom is held most loosely.", "A separate calculation of its harmonic spectrum, by frozen waves, found no imaginary mode at its own wavevectors."]}, "run_times": {"this_property": ["Drawing of randomly displaced supercells: 3 s on 4 vCPUs (AMD EPYC).", "r²SCAN single point, 42 runs: from 13 s (114 atoms, 4 k-points) to 86 s (190 atoms, 4 k-points) on 16 vCPUs, summing to 23 min.", "r²SCAN DFPT permittivity and Born charges with their ground state (38 atoms, 3×3×3 k-mesh, further k-points of its own for the field's response): 23 s on 16 vCPUs (Intel Xeon).", "phono3py and FourPhonon, phonon Boltzmann transport with three-phonon scattering and randomly sampled four-phonon processes, after a fit of force constants to given forces (38 atoms, 135 three-phonon q-points): 7.5 min on 16 vCPUs (AMD EPYC).", "Together these used 8.1 vCPU-hours."]}}